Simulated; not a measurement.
{"film": "amorphous In–Zn oxide (In:Zn = 1:1)", "defect": "an added N₂ molecule", "series": "N₂ molecules in amorphous In–Zn oxide (In:Zn = 1:1), from site to site", "method": "Plane-wave PAW DFT in our DFT code, at the one k-point (¼, ¼, ¼) and at the film's own fixed lattice. r²SCAN found the structures, with the middle of a smooth cutoff at 330 eV in the searches and then at 540 eV. HSE06, DD-PBE0 and HISS are single points at those structures, at 510 eV. DD-PBE0 has 1/ε∞ = 0.248 of exact exchange, by the film's calculated ε∞, and HISS is a double range-separated hybrid. An even number of electrons was relaxed without spin, and then tested for a lower magnetic state in r²SCAN, but not in the hybrids. \"HSE06, relaxed\" is no single point, but has each structure converged again in HSE06. At each charge DFT relaxed starting structures about the site. Where a first round of those gave a form of the wanted sort, with an even number of electrons, a learned potential proposed more. The lowest form of that sort was taken, which needn't be the lowest in the cell. Where hops were searched, it then settled, step by step, into any lower minimum that it reaches with its charge kept, either over less than 0.2 eV or, if that minimum is no hop away, by a way no higher than its lowest hop. The film wasn't annealed about it. Only whole, neutral N₂ was searched. The first starts lay within about 3.5 Å of the chosen O, and were followed wherever they relaxed to. No dispersion correction was added, which would lower a molecule's energy in the film. Its turning and rattling are treated as harmonic vibrations, which is crude in a wide void. A formation energy counts from the free molecule at rest. The edges are from a 2×2×2 mesh through Γ. Electrons that spread over more than a quarter of the atoms are the band's, and give no value. Atoms' charges and spins, lengths and harmonic wavenumbers are r²SCAN's, the last with all but the defect's own atoms held. A free energy adds the ideal gases, those atoms' modes and an O₂'s spin states, less the chosen O's three modes for each O of the film that those atoms include or replace, and no other change in the film's vibrations or edges. To see whether the glass itself had relaxed, each of r²SCAN's forms was undone and relaxed, which can miss a gain. A form one hop away wasn't, and may include one. It's the end of a hop that was recorded, and others may end lower. In, Ga and Zn count as bonded to O, F or N within 2.65, 2.35 and 2.5 Å, and to Cl within 0.35 more. Two anions are bonded within 2.1 Å, or 2.3 with Cl. A metal's count of O leaves out an added O₂. Its bond to O is broken or made if it passes that length by 0.15 Å on both sides. Coordinates are in Å from the middle of the defect's anions, or from the O that has most of a lone hole, as are a form's distances to the chosen site and to other forms. The film's change leaves out any atom that is added or taken out, with its bonds.", "film's_making": "The film is modelled by 7 cubic, periodic and stoichiometric cells of 162 atoms, with no surface and no hydrogen of their own. A learned potential cooled each from a melt, at 10 K/ps from 1,900 to 700 K, at no pressure. 5 more of this film's cells were dropped for beginning to crystallise. r²SCAN relaxed the cells to zero pressure, though a cube keeps a shear stress of about 1 GPa, and aged them: it put a vacancy (neutral, and +2) or a proton at each O, or a hydride beside each metal atom, relaxed, undid that and relaxed again, and kept any form that was over 0.04 eV lower with no O–O or metal–metal bond. A wider search can still find lower ones. A sputtered or ALD film isn't made so, and its structure may differ.", "known_errors": "At 30 sites of ten such defects in three compositions, r²SCAN's search was repeated with up to twice the starts and other random shakes. Of their 55 forms, 51 kept their energy within 0.05 eV. The other four differed by 0.3 to 0.5 eV (20 to 35% of r²SCAN's mean gap), two each way, so a search can miss a lower form. In cells four times as large, relaxed again in r²SCAN at the lower cutoff and with no new search, 55 formation energies moved by 0.13 eV, and 39 levels by 0.12 (root mean squares; both about 9% of that gap). Those of charged added O, of two holes and of two trapped electrons moved by up to 0.5. At the same structures, 16 r²SCAN levels differed in VASP by 0.04 eV, and 47 formation energies by 0.08 (root mean squares; 3 and 6% of that gap).", "lab_check": "No energy or level of this defect in an amorphous film was compared with a measurement, so those and their trends with composition are unchecked.", "cell": {"atoms": "In36 Zn36 O90", "side_Å": 12.68, "film's_density_g/cm³": 6.32}, "site": "cell 3, site 82, an O that was chosen beside its cell's widest void", "cell's_gap_eV": {"r²SCAN": 0.83, "HSE06": 1.87, "DD-PBE0": 2.53, "HISS": 2.76, "HSE06, relaxed": 1.94}, "charges": [{"charge": "0", "starting_structures": "27", "it_is": "an N₂ molecule", "bonds": ["N–N at 1.100 Å"], "its_anions": [{"atom": "N", "its_metals_(and_how_many_O_each_has)": "Zn at 2.41 Å (4 O), In at 2.55 Å (5 O)", "Bader_charge_e": -0.18}, {"atom": "N", "its_metals_(and_how_many_O_each_has)": "Zn at 2.50 Å (4 O)", "Bader_charge_e": 0.0}], "from_the_chosen_site_Å": 2.33, "film's_change": {"furthest_move": "Zn by 1.29 Å", "move_over_0.5_Å": "1 Zn and 2 O", "bonds_broken": "1 In–O and 3 Zn–O", "bonds_made": "3 Zn–O"}, "atoms_within_3.5_Å_xyz": "N -0.48 0.04 0.27; N 0.48 -0.04 -0.27; O -0.62 0.49 -2.48; O 2.13 -0.48 1.50; O -0.56 -2.21 1.50; Zn 0.19 -2.77 -0.23; Zn 2.26 1.37 0.90; O 1.40 2.32 -0.69; Zn -2.45 -1.31 0.51; Zn 1.20 1.27 -2.27; Zn -1.64 1.86 -1.54; O -1.63 -2.24 -0.95; In -1.32 1.41 2.25; O 1.87 -2.14 -0.88; O -1.76 2.40 0.33; O 0.64 2.25 2.07; In 0.89 -1.23 2.86; O -2.72 -0.16 2.07", "its_own_atoms'_wavenumbers_cm⁻¹": [2300, 339, 281, 238, 204, 185], "formation_energy_eV": {"r²SCAN": 1.7, "HSE06": 2.15, "DD-PBE0": 2.13, "HISS": 1.99, "HSE06, relaxed": 2.14}, "to_add_for_a_free_energy_eV": {"against": "1 bar of N₂"}}], "notes": ["At charge 0, this is the form into which it settled while its hops were searched, 0.42 eV under the first search's lowest in r²SCAN.", "At charge 0, the film doesn't go back once the defect is undone, but in r²SCAN stays 0.20 eV over where it began."], "note_on_the_runs": "A run of rough relaxations has up to four, with the time of all and the steps of the longest.", "run_times": ["rough r²SCAN relaxations of a search, in our DFT code, 10 runs (162 to 164 atoms): 64 to 980 s each on 4 vCPUs (AMD EPYC, Intel Xeon).", "relaxations with a learned potential, and not DFT (164 atoms): 9 s on one shared H100.", "r²SCAN relaxation and single point, in our DFT code, 4 runs (162 to 164 atoms): 252 to 417 s each on 8 vCPUs (AMD EPYC, AMD EPYC 9755).", "single points in HSE06, DD-PBE0, HISS, with the search for lower states, in our DFT code, 2 runs (164 atoms): 42 to 55 s each on one H100.", "HSE06 relaxation and single point, in our DFT code, 2 runs (164 atoms): 24 to 25 s each on one H100.", "r²SCAN force constants by finite differences, in our DFT code, 3 runs (162 to 164 atoms): 254 to 700 s each on 8 vCPUs (AMD EPYC 9755).", "the molecule N₂ in each method, with its modes, in our DFT code (2 atoms): 198 s on 8 vCPUs (Intel Xeon).", "rough r²SCAN relaxations of a search, in our DFT code (162 atoms): 57 s on 8 vCPUs (AMD EPYC).", "single points in HSE06, DD-PBE0, HISS, with the search for lower states, in our DFT code (162 atoms): 51 s on one H200.", "HSE06 relaxation and single point, in our DFT code (162 atoms): 19 s on one H200.", "single points in r²SCAN, HSE06, DD-PBE0, HISS, with the search for lower states, in our DFT code (162 atoms): 109 s on one H200.", "single points in HSE06, with the search for lower states, in our DFT code (162 atoms): 41 s on one H200."]}